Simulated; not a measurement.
{"material": "P-3m1 SrMg₂Bi₂(10-11) on I4/mcm BaTe₂(100)", "family": "junctions of semiconductors and insulators", "design": {"substrate": "BaTe2", "film": "SrMg2Bi2", "fit": 1}, "method": "One abrupt interface between two stoichiometric slabs in vacuum, at 0 K, with the film strained to the substrate. Indices are on the axes of each space group's standard setting. Each crystal was relaxed beforehand in r²SCAN+rVV10 in VASP. The learned potential PET-MAD ranked its faces and endings, and with D3 chose the arrangement, and but for magnetic metals and some other magnets set the film's thinning and inner displacements and each slab's far face, which DFT holds as they are. r²SCAN+rVV10 in our DFT code (PAW, 480 eV, dipole correction) relaxed up to 6 Å on each side of the interface, and the same atoms of each slab alone, for up to three pairs of endings. The values are those of the pair with the highest work of separation less the cost of its two cuts, which is the potential's less what the bare slabs gain in DFT. Band edges are those of the unstrained bulk crystals in HSE06, plus any spin–orbit shift, lined up by the atoms' potentials in each slab's middle, and followed to the interface along any field there. The spin–orbit shifts of SrMg₂Bi₂ are HSE06's own, on that build. They're how far the whole zone's edges move, against the mean potential, when the coupling is turned on. The spin–orbit shifts of BaTe₂ are from r²SCAN in VASP.", "check_against_measurements": {"summary": "The valence offsets were compared with published measurements on 103 pairs, whatever face was measured, and the conduction offsets on 40, many of them derived from measured gaps. They were 0.91 and 0.93 eV off (root mean square). Half of the valence offsets were within 0.38 eV, but 19 missed by over 1 eV, and the worst by 3.9 eV. Sorted afterwards, those with a face that is said to be made neutral by a partly filled plane, or with a warning of a field, did no better than predicting no change, and those with a gap of over 6 eV were about 1.2 eV off. The work and the dipole are unchecked. About a fifth of the library was added after this comparison: most of its magnets, ordered alloys and semimetals, every crystal of over 24 atoms, and those with Pr, Nd or a noble gas.", "properties": {"valence offset": {"bar": "missed, with a mean error in a change of 0.92 eV, against a bar of 0.35 and 1.76 for predicting no change", "least_change_taken_as_resolved": "0.95 eV"}, "conduction offset": {"bar": "missed, with a mean error in a change of 0.70 eV, against a bar of 0.35 and 1.42 for predicting no change", "least_change_taken_as_resolved": "0.95 eV"}}}, "warnings": ["Nothing tests how far the two crystals would react in time, or whether this interface could be grown. Other faces, endings or oxygen contents can give very different values."], "caution": "Some of these results are doubtful; see the notes after them.", "substrate": {"formula": "BaTe2", "space_group": "I4/mcm", "lattice_lengths_A": [7.206, 7.206, 8.941], "face": "(100)", "cells_in_the_ending": 1, "outer_planes_before_relaxing": "Te₂, Ba₂ at 1.0 Å, Te₂ at 2.0 Å", "on_the_relaxed_bare_face": "each element's outermost atom lies at a depth of 0.0 Å for Te and 1.1 Å for Ba", "hse06_gap_eV": 1.06, "r2scan_rvv10_gap_without_spin_orbit_coupling_eV": 0.75, "spin_orbit_coupling_included": true, "bare_ionisation_energy_eV": 4.41, "bare_electron_affinity_eV": 3.36}, "film": {"formula": "SrMg2Bi2", "space_group": "P-3m1", "lattice_lengths_A": [4.796, 4.796, 7.939], "face": "(10-11)", "cells_in_the_ending": 1, "outer_planes_before_relaxing": "Mg, SrBi at 0.9 Å, Bi at 1.4 Å, Mg at 2.1 Å", "on_the_relaxed_bare_face": "each element's outermost atom lies at a depth of 0.0 Å for Mg, 0.3 Å for Bi and 0.8 Å for Sr", "note": "The lattice lengths are the unstrained crystal's, and the bare levels the strained film's.", "hse06_gap_eV": 0.48, "r2scan_rvv10_gap_without_spin_orbit_coupling_eV": 1.14, "spin_orbit_coupling_included": true, "bare_ionisation_energy_eV": 3.31, "bare_electron_affinity_eV": 2.83}, "fit": "3 cells of SrMg₂Bi₂(10-11) on 2 of BaTe₂(100), with [01-1-1] along [011], in 128.9 Å² and 174 atoms; the film is strained by +0.2% and −0.2% in the plane and +0.1% along its normal", "values": {"valence_offset_eV": 0.43, "conduction_offset_eV": -0.15, "work_of_separation_J_per_m2": 0.53, "shortest_distance_across_A": 2.77, "interface_dipole_eV": -0.68, "alignment": "between types I and II, as the two conduction edges are nearly level"}, "standard_errors": {}, "definitions": {"valence_offset_eV": "The film's valence edge less the substrate's.", "conduction_offset_eV": "The film's conduction edge less the substrate's.", "work_of_separation_J_per_m2": "The energy to part the interface into two relaxed slabs, with the film still strained.", "shortest_distance_across_A": "The shortest distance between an atom of the substrate and one of the film.", "interface_dipole_eV": "How far joining raises the film's levels against the substrate's, from where a common vacuum level puts them."}, "search": ["the learned potential PET-MAD, with D3's dispersion, relaxed 32 placings, and has a work of separation of 0.51 J/m² for this one", "BaTe₂ ends, before relaxing and in one cell of its face, in Te₂, Ba₂ at 1.0 Å, Te₂ at 2.0 Å", "SrMg₂Bi₂ ends, before relaxing and in one cell of its face, in Mg, SrBi at 0.9 Å, Bi at 1.4 Å, Mg at 2.1 Å"], "other_endings": [], "bonding": "shortest distance across 2.77 Å (Mg–Te, the film's atom first); contacts within 1.17 times their covalent radii and 0.7 Å of both atoms' shortest: Mg–Te 1.6 per nm² at 2.77–2.81 Å, Bi–Te 0.8 per nm² at 2.99 Å, Sr–Te 2.3 per nm² at 3.25–3.46 Å, Bi–Ba 1.6 per nm² at 3.83–4.12 Å, Mg–Ba 0.8 per nm² at 4.01 Å", "structure": {"cell_A": [[7.206, 8.941, 0.0], [-7.206, 8.941, 0.0], [0.0, 0.0, 60.48]], "symbols": "Te Te Ba Ba Te Te Te Te Ba Ba Te Te Te Te Ba Ba Te Te Te Te Ba Ba Te Te Te Te Ba Ba Te Te Te Te Ba Ba Te Te Te Te Ba Ba Te Te Te Te Ba Ba Te Te Te Te Ba Ba Te Te Te Te Ba Ba Te Te Te Te Ba Ba Te Te Te Te Ba Ba Te Te Te Te Ba Ba Te Te Te Te Ba Ba Te Te Mg Bi Sr Bi Mg Mg Bi Sr Bi Mg Mg Bi Sr Bi Mg Mg Bi Sr Bi Mg Mg Bi Sr Bi Mg Mg Bi Sr Bi Mg Mg Bi Sr Bi Mg Mg Bi Sr Bi Mg Mg Bi Sr Bi Mg Mg Bi Sr Bi Mg Mg Bi Sr Bi Mg Mg Bi Sr Bi Mg Mg Bi Sr Bi Mg Mg Bi Sr Bi Mg Mg Bi Sr Bi Mg Mg Bi Sr Bi Mg Mg Bi Sr Bi Mg Mg Bi Sr Bi Mg", "substrate_atoms": 84, "positions_from_the_learned_potential_A": [[-2.49, 13.41, 7.29], [-4.72, 8.95, 7.29], [-0.0, 11.18, 8.44], [0.0, 15.65, 8.44], [2.7, 4.47, 9.2], [4.51, 8.94, 9.2], [-6.25, 8.94, 10.94], [-0.95, 13.42, 10.94], [3.6, 6.71, 11.92], [-3.6, 11.18, 11.91], [6.22, 8.94, 12.93], [0.99, 4.47, 12.93], [-2.62, 13.41, 14.56], [-4.59, 8.94, 14.56], [0.0, 2.24, 15.55], [-0.0, 6.71, 15.55], [2.62, 4.47, 16.53], [-2.62, 8.94, 16.53], [-6.22, 8.94, 18.16], [-0.99, 13.41, 18.16], [3.6, 6.71, 19.15], [-3.6, 11.18, 19.15], [-0.99, 8.94, 20.14], [0.99, 4.47, 20.14], [-2.62, 13.41, 21.77], [-4.59, 8.94, 21.77], [0.0, 2.24, 22.75], [0.0, 6.71, 22.75], [2.62, 4.47, 23.74], [-2.62, 8.94, 23.74], [-6.22, 8.94, 25.37], [-0.99, 13.41, 25.37], [3.61, 6.7, 26.44], [-3.56, 11.17, 26.39], [-0.93, 9.01, 27.36], [0.96, 4.4, 27.36], [-2.14, 13.3, 29.14], [-4.61, 8.97, 29.08], [0.38, 11.01, 30.04], [0.15, 6.75, 29.76], [2.57, 4.29, 30.42], [-2.45, 8.91, 30.81], [-2.49, 4.47, 7.29], [2.49, 8.95, 7.29], [-0.0, 2.24, 8.44], [0.0, 6.71, 8.44], [2.7, 13.41, 9.2], [-2.7, 8.94, 9.2], [0.95, 8.94, 10.94], [-0.95, 4.48, 10.94], [-3.6, 6.71, 11.92], [3.6, 11.18, 11.91], [-0.99, 8.94, 12.93], [0.99, 13.41, 12.93], [-2.62, 4.47, 14.56], [2.62, 8.94, 14.56], [-0.0, 11.18, 15.55], [-0.0, 15.65, 15.55], [2.62, 13.41, 16.53], [4.59, 8.94, 16.53], [0.99, 8.94, 18.16], [-0.99, 4.47, 18.16], [-3.6, 6.71, 19.15], [3.6, 11.18, 19.15], [6.22, 8.94, 20.14], [0.99, 13.41, 20.14], [-2.62, 4.47, 21.77], [2.62, 8.94, 21.77], [-0.0, 11.18, 22.75], [-0.0, 15.65, 22.75], [2.62, 13.41, 23.74], [4.59, 8.94, 23.74], [0.99, 8.94, 25.37], [-0.99, 4.47, 25.37], [-3.6, 6.74, 26.35], [3.56, 11.11, 26.4], [6.21, 8.93, 27.37], [0.86, 13.45, 27.46], [-2.5, 4.49, 28.84], [2.98, 8.8, 29.18], [-0.08, 2.24, 29.91], [0.0, 15.78, 30.01], [2.74, 13.69, 30.8], [4.51, 10.1, 31.99], [2.08, 13.25, 53.19], [-0.32, 11.76, 52.91], [2.08, 9.34, 52.47], [-5.12, 6.98, 52.31], [-0.32, 14.49, 51.43], [-0.32, 11.4, 49.98], [2.08, 9.88, 49.14], [-5.13, 7.45, 48.84], [-0.32, 13.98, 48.54], [2.08, 12.47, 47.76], [2.08, 9.44, 46.23], [-5.13, 7.94, 45.45], [-0.33, 14.47, 45.15], [2.08, 12.06, 44.86], [-0.32, 10.55, 44.08], [-5.13, 7.52, 42.54], [-0.33, 14.96, 41.76], [2.08, 12.55, 41.47], [-0.32, 10.14, 41.17], [6.88, 8.63, 40.39], [-0.33, 14.54, 38.86], [2.08, 13.03, 38.08], [-0.32, 10.63, 37.69], [-0.36, 17.16, 37.55], [-5.16, 6.75, 36.75], [1.98, 12.69, 35.18], [-0.27, 11.09, 34.15], [6.74, 8.84, 34.24], [1.92, 15.43, 33.86], [-0.38, 13.82, 33.53], [-0.32, 4.31, 53.19], [4.49, 11.76, 52.91], [-0.32, 0.4, 52.47], [-0.32, 6.98, 52.31], [-2.72, 5.55, 51.43], [4.48, 11.4, 49.98], [-0.33, 0.94, 49.14], [-0.33, 7.45, 48.84], [-2.73, 5.04, 48.54], [-0.32, 3.53, 47.76], [-0.33, 0.5, 46.23], [-0.33, 7.94, 45.45], [-2.73, 5.53, 45.15], [-0.32, 3.12, 44.86], [4.48, 10.55, 44.08], [-0.33, 7.52, 42.54], [-2.73, 6.02, 41.76], [-0.33, 3.6, 41.47], [4.48, 10.14, 41.17], [-2.73, 8.63, 40.39], [-2.73, 5.6, 38.86], [-0.33, 4.09, 38.08], [4.46, 10.59, 37.87], [-2.71, 8.2, 37.47], [-0.33, 6.72, 36.58], [-0.12, 3.79, 35.16], [4.55, 11.46, 34.64], [-2.77, 8.77, 34.01], [-0.27, 6.34, 33.58], [-2.85, 5.02, 33.08], [-2.72, 13.25, 53.19], [2.08, 2.82, 52.91], [-2.72, 9.34, 52.47], [4.49, 6.98, 52.31], [2.08, 5.55, 51.43], [-5.13, 11.4, 49.98], [-2.73, 9.88, 49.14], [4.48, 7.45, 48.84], [2.08, 5.04, 48.54], [-2.73, 12.47, 47.76], [-2.73, 9.44, 46.23], [4.48, 7.94, 45.45], [2.08, 5.53, 45.15], [-2.73, 12.06, 44.86], [-5.13, 10.55, 44.08], [4.48, 7.52, 42.54], [2.08, 6.02, 41.76], [-2.73, 12.55, 41.47], [-5.13, 10.14, 41.17], [2.08, 8.63, 40.39], [2.08, 5.6, 38.86], [-2.73, 13.03, 38.08], [-5.13, 10.64, 37.73], [2.07, 8.2, 37.45], [4.48, 6.68, 36.7], [-2.78, 12.53, 35.16], [-5.17, 11.07, 34.32], [2.24, 8.79, 34.0], [4.48, 6.3, 33.82], [2.2, 4.75, 33.11]], "relaxed_positions_A": [[-2.49, 13.41, 7.29], [-4.72, 8.95, 7.29], [-0.0, 11.18, 8.44], [0.0, 15.65, 8.44], [2.7, 4.47, 9.2], [4.51, 8.94, 9.2], [-6.25, 8.94, 10.94], [-0.95, 13.42, 10.94], [3.6, 6.71, 11.92], [-3.6, 11.18, 11.91], [6.22, 8.94, 12.93], [0.99, 4.47, 12.93], [-2.62, 13.41, 14.56], [-4.59, 8.94, 14.56], [0.0, 2.24, 15.55], [0.0, 6.71, 15.55], [2.62, 4.47, 16.53], [-2.62, 8.94, 16.53], [-6.22, 8.94, 18.16], [-0.99, 13.41, 18.16], [3.6, 6.71, 19.15], [-3.6, 11.18, 19.15], [-0.99, 8.94, 20.14], [0.99, 4.47, 20.14], [-2.62, 13.41, 21.77], [-4.59, 8.94, 21.77], [0.0, 2.24, 22.75], [0.0, 6.71, 22.75], [2.62, 4.47, 23.74], [-2.62, 8.94, 23.74], [-6.22, 8.94, 25.37], [-0.99, 13.41, 25.37], [3.61, 6.68, 26.43], [-3.57, 11.17, 26.41], [-0.92, 9.02, 27.38], [0.96, 4.41, 27.37], [-2.17, 13.3, 29.11], [-4.62, 8.97, 29.06], [0.39, 11.03, 30.07], [0.14, 6.75, 29.77], [2.57, 4.29, 30.41], [-2.44, 8.94, 30.81], [-2.49, 4.47, 7.29], [2.49, 8.95, 7.29], [-0.0, 2.24, 8.44], [0.0, 6.71, 8.44], [2.7, 13.41, 9.2], [-2.7, 8.94, 9.2], [0.95, 8.94, 10.94], [-0.95, 4.48, 10.94], [-3.6, 6.71, 11.92], [3.6, 11.18, 11.91], [-0.99, 8.94, 12.93], [0.99, 13.41, 12.93], [-2.62, 4.47, 14.56], [2.62, 8.94, 14.56], [0.0, 11.18, 15.55], [0.0, 15.65, 15.55], [2.62, 13.41, 16.53], [4.59, 8.94, 16.53], [0.99, 8.94, 18.16], [-0.99, 4.47, 18.16], [-3.6, 6.71, 19.15], [3.6, 11.18, 19.15], [6.22, 8.94, 20.14], [0.99, 13.41, 20.14], [-2.62, 4.47, 21.77], [2.62, 8.94, 21.77], [0.0, 11.18, 22.75], [0.0, 15.65, 22.75], [2.62, 13.41, 23.74], [4.59, 8.94, 23.74], [0.99, 8.94, 25.37], [-0.99, 4.47, 25.37], [-3.59, 6.74, 26.37], [3.56, 11.13, 26.41], [6.2, 8.93, 27.37], [0.87, 13.47, 27.46], [-2.52, 4.49, 28.85], [3.0, 8.8, 29.15], [-0.08, 2.24, 29.92], [-0.06, 15.81, 30.05], [2.71, 13.75, 30.82], [4.48, 10.05, 31.94], [2.07, 13.27, 53.18], [-0.33, 11.77, 52.9], [2.08, 9.35, 52.46], [-5.13, 7.0, 52.3], [-0.33, 14.5, 51.42], [-0.33, 11.41, 49.96], [2.07, 9.9, 49.12], [-5.14, 7.46, 48.82], [-0.33, 13.99, 48.53], [2.07, 12.49, 47.75], [2.07, 9.45, 46.21], [-5.14, 7.95, 45.43], [-0.33, 14.48, 45.14], [2.07, 12.07, 44.85], [-0.33, 10.57, 44.07], [-5.14, 7.53, 42.53], [-0.33, 14.97, 41.75], [2.07, 12.56, 41.45], [-0.33, 10.15, 41.16], [6.87, 8.64, 40.38], [-0.34, 14.55, 38.84], [2.07, 13.05, 38.06], [-0.33, 10.63, 37.71], [-0.36, 17.18, 37.54], [-5.18, 6.76, 36.75], [1.98, 12.68, 35.17], [-0.27, 11.08, 34.13], [6.74, 8.82, 34.26], [1.93, 15.42, 33.84], [-0.36, 13.81, 33.51], [-0.33, 4.32, 53.18], [4.48, 11.77, 52.9], [-0.33, 0.41, 52.46], [-0.33, 7.0, 52.3], [-2.73, 5.56, 51.42], [4.47, 11.41, 49.96], [-0.33, 0.95, 49.12], [-0.33, 7.46, 48.82], [-2.74, 5.05, 48.53], [-0.33, 3.55, 47.75], [-0.34, 0.51, 46.21], [-0.33, 7.95, 45.43], [-2.74, 5.54, 45.14], [-0.33, 3.13, 44.85], [4.47, 10.57, 44.07], [-0.34, 7.53, 42.53], [-2.74, 6.03, 41.75], [-0.33, 3.62, 41.45], [4.47, 10.15, 41.16], [-2.73, 8.64, 40.38], [-2.74, 5.61, 38.84], [-0.33, 4.11, 38.06], [4.46, 10.61, 37.87], [-2.73, 8.21, 37.45], [-0.33, 6.72, 36.6], [-0.12, 3.79, 35.16], [4.55, 11.43, 34.6], [-2.78, 8.78, 34.04], [-0.28, 6.36, 33.56], [-2.84, 5.0, 33.08], [-2.73, 13.27, 53.18], [2.08, 2.83, 52.9], [-2.73, 9.35, 52.46], [4.48, 7.0, 52.3], [2.08, 5.56, 51.42], [-5.14, 11.41, 49.96], [-2.74, 9.9, 49.12], [4.47, 7.46, 48.82], [2.07, 5.05, 48.53], [-2.73, 12.49, 47.75], [-2.74, 9.45, 46.21], [4.47, 7.95, 45.43], [2.07, 5.54, 45.14], [-2.74, 12.07, 44.85], [-5.14, 10.57, 44.07], [4.47, 7.53, 42.53], [2.07, 6.03, 41.75], [-2.74, 12.56, 41.45], [-5.14, 10.15, 41.16], [2.07, 8.64, 40.38], [2.07, 5.61, 38.84], [-2.74, 13.05, 38.06], [-5.13, 10.65, 37.73], [2.07, 8.21, 37.44], [4.48, 6.69, 36.68], [-2.77, 12.54, 35.15], [-5.18, 11.08, 34.27], [2.24, 8.78, 34.05], [4.49, 6.31, 33.78], [2.19, 4.77, 33.11]], "largest_force_eV_per_A": 0.04}, "notes_on_the_results": {"warnings": ["The joined cell has rearranged, moving an atom of Te in BaTe₂ by 1.5 Å, and another search could end elsewhere.", "The comparison with measurements had no search of the whole zone, and took every spin–orbit shift from r²SCAN, so it doesn't test how the edges of SrMg₂Bi₂ are found here."]}, "run_times": ["structure search with the learned potential PET-MAD and D3 (174 atoms): 248 s on 16 vCPUs (AMD EPYC).", "r²SCAN+rVV10 potentials and edges of a bulk crystal in our DFT code, 2 runs (5 to 6 atoms): 5 to 13 s each on 16 vCPUs (AMD EPYC, Intel Xeon).", "HSE06 band edges of a bulk crystal in our DFT code, 2 runs (5 to 6 atoms): 10 to 25 s each on 16 vCPUs (AMD EPYC).", "r²SCAN+rVV10 relaxation of a slab in our DFT code, 3 runs (84 to 174 atoms): 124 to 1,216 s each on 16 vCPUs (AMD EPYC, Intel Xeon).", "r²SCAN+rVV10 single point of a slab in our DFT code, 3 runs (84 to 174 atoms): 124 to 334 s each on 16 vCPUs (Intel Xeon).", "HSE06 band edges of BaTe₂, at listed points and over the zone, in our DFT code (6 atoms): 19 s on 16 vCPUs (AMD EPYC).", "HSE06 band edges of SrMg₂Bi₂, at listed points and over the zone, in our DFT code (5 atoms): 22 s on 16 vCPUs (Intel Xeon).", "HSE06 band edges of SrMg₂Bi₂ over the zone, without and with spin–orbit coupling, each started from r²SCAN, in our DFT code (5 atoms): 219 s on 16 vCPUs (Intel Xeon)."]}